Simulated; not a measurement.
{"formula": "LaMnAl4", "space_group": "Cmcm", "property": "plasma frequency and Fermi velocity", "method": {"name": "r²SCAN", "program": "The DFT code and BoltzTraP2 26.3.1", "known_error": "In our tests on 28 metals, its plasma frequencies missed the measured ones by 13% in the median and were mostly too high, most of all in the magnets Fe and FeSn, at 1.7 and 2.6 times the measured."}, "notes": ["BoltzTraP2 interpolated the bands from 1400 irreducible k-points. The sums over the Fermi surface are at 300 K, without spin–orbit coupling. The plasma frequency is Drude's, unscreened. All electrons are taken to have one mean free path λ, which isn't calculated. Correlations that make electrons heavier are left out.", "These are the figures of the magnetic order that is given, and can change much with that order.", "The remaining notes are on the crystal's structure and ground state.", "r²SCAN can give a metal moments that are too large, or that the real one lacks, and can choose the wrong order."], "structure": {"cell": {"a": 4.249, "b": 16.333, "c": 6.747}, "sites": [["La", "4c", 0, 0.3852, 0.25], ["Mn", "4c", 0, 0.7305, 0.25], ["Al", "4a", 0, 0, 0], ["Al", "4c", 0, 0.5788, 0.25], ["Al", "8f", 0, 0.1801, 0.0577]], "relaxed_in": "r²SCAN", "starting_structure": "a guess, made by putting other elements into a known structure and scaling its cell"}, "values": {"plasma_frequency_eV": 3.13, "rms_fermi_velocity_1e5_m_per_s": 3.92, "resistivity_times_mean_free_path_1e-16_ohm_m2": 21.2, "lowest_plasma_frequency_eV": 2.07, "highest_plasma_frequency_eV": 4.14, "resistivity_times_mean_free_path_along_best_axis_1e-16_ohm_m2": 12.6, "resistivity_times_mean_free_path_along_worst_axis_1e-16_ohm_m2": 44.3}, "ground_state": {"method": "r²SCAN", "program": "dft", "energy_above_hull_meV_per_atom": 104, "magnetic_order": "antiferromagnetic"}, "notes_on_the_results": {"notes": ["The plasma frequency is 4.14 eV along a, 2.83 along c and 2.07 along b, with a root mean square of 3.13. On their own k-mesh, these sums have 0.48 states per eV and atom at the Fermi level.", "The resistivity times λ is 12.6 × 10⁻¹⁶ Ω m² along a, 25.4 along c and 44.3 along b, with a harmonic mean of 21.2.", "The remaining notes are on the crystal's structure and ground state.", "Another structure of this formula, one built by analogy with a form of LaCoAl₄, in space group Pmma, lies 40 meV per atom below the crystal."]}, "run_times": {"this_property": ["r²SCAN single point with band energies, 12 runs (24 atoms, 192 k-points, spin-polarised): from 45 s (bands at 96 k-points) to 5.2 min (bands at 320 k-points) on 16 vCPUs, summing to 26 min.", "BoltzTraP2, band interpolation and Boltzmann transport, 5 runs (24 atoms, 20 bands): from 3 s (42 irreducible k-points) to 13 s (1,400 irreducible k-points) on 4 vCPUs (Intel Xeon), summing to 29 s.", "Together these used 7.0 vCPU-hours."]}}